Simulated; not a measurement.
{"series": "On amorphous AlOF, one Al atom takes one NH₃ after another", "what_changes": "their number", "about": "These values are gathered from the members' own records, and the series may have further members that aren't given here. A pair of members is compared in the methods that have both. The methods disagree on it if two put it in opposite orders, each by more than any stated margin, and it's otherwise too close to tell if one is within that margin. Signs are counted likewise. A percentage is null where the mean size is within the margin. Agreement between methods doesn't show that they're right.", "quantities": [{"quantity": "the energy to take up the last ligand, in eV", "methods_and_checks": ["A model of a step in thermal atomic layer etching. Materials and reagents are varied systematically, so this pair needn't be a known or workable etch. Each value is the energy of its equation's right side less the left, so a large positive one is a very unfavourable step. What isn't in square brackets is a gas. Each gas is the one written molecule, though some would condense or form dimers, as those of Al and Ga do strongly. Plane-wave PAW DFT, with no zero-point terms. Learned potentials proposed the structures, r²SCAN+rVV10 converged them, and any other method is a single point on those. RPBE has no dispersion term, so can put a state that dispersion binds, as it does a large adsorbed molecule, far too high. This sort of step hasn't been checked against measurements on surfaces. With two or more ligands on the atom, one search alone can miss a far lower form. "], "members": [{"member": "1", "note": "[surface] + NH₃ → [Al with 1 NH₃]. It starts from a rebuilt surface, 0.21 eV below the prepared one in r²SCAN+rVV10, in which the Al atom has 4 F and 2 O as neighbours. An O and an F have also traded sites about 5 Å from that atom, which gives 0.05 eV of that gain. With 1 NH₃, 1 of the surface's own O has changed site. That state's energy includes this, on which the methods can differ much. By a learned potential, the surface with 1 NH₃ on its Al atom is metastable by about 0.4 eV. Its own record lists a doubt.", "r²SCAN+rVV10": -1.35, "HSE06-D3(BJ)": -1.31, "rev-vdW-DF2": -1.27, "RPBE": -0.93, "ωB97M-V": -1.26}, {"member": "2", "note": "[Al with 1 NH₃] + NH₃ → [Al with 2 NH₃]. It starts from a rebuilt surface, 0.21 eV below the prepared one in r²SCAN+rVV10, in which the Al atom has 4 F and 2 O as neighbours. An O and an F have also traded sites about 5 Å from that atom, which gives 0.05 eV of that gain. With 1 NH₃, 1 of the surface's own O has changed site. That state's energy includes this, on which the methods can differ much. With 2 NH₃, 1 of the surface's own O has changed site. That state's energy includes this, on which the methods can differ much. By a learned potential, the surface with 1 NH₃ on its Al atom is metastable by about 0.4 eV. Its own record lists a doubt.", "r²SCAN+rVV10": -0.79, "HSE06-D3(BJ)": -0.77, "rev-vdW-DF2": -0.62, "RPBE": 0.06, "ωB97M-V": -0.73}], "agreement": {"margin": 0.03, "all methods but RPBE": {"on_each_member's_sign": {"agree": 2, "disagree": 0}, "on_each_pair's_order": {"agree": 1, "disagree": 0}}, "all methods": {"on_each_member's_sign": {"agree": 1, "disagree": 1}, "on_each_pair's_order": {"agree": 1, "disagree": 0}}, "HSE06-D3(BJ) against r²SCAN+rVV10": {"on_each_member's_sign": {"agree": 2, "disagree": 0}, "on_each_pair's_order": {"agree": 1, "disagree": 0}, "mean_difference": 0.03, "mean_absolute_difference_as_percent_of_the_mean_size": 2.8, "mean_absolute_difference_in_changes_between_members_as_percent_of_their_mean_size": 3.6}, "rev-vdW-DF2 against r²SCAN+rVV10": {"on_each_member's_sign": {"agree": 2, "disagree": 0}, "on_each_pair's_order": {"agree": 1, "disagree": 0}, "mean_difference": 0.125, "mean_absolute_difference_as_percent_of_the_mean_size": 11.7, "mean_absolute_difference_in_changes_between_members_as_percent_of_their_mean_size": 16.1}, "ωB97M-V against r²SCAN+rVV10": {"on_each_member's_sign": {"agree": 2, "disagree": 0}, "on_each_pair's_order": {"agree": 1, "disagree": 0}, "mean_difference": 0.075, "mean_absolute_difference_as_percent_of_the_mean_size": 7.0, "mean_absolute_difference_in_changes_between_members_as_percent_of_their_mean_size": 5.4}, "RPBE against r²SCAN+rVV10": {"on_each_member's_sign": {"agree": 1, "disagree": 1}, "on_each_pair's_order": {"agree": 1, "disagree": 0}, "mean_difference": 0.635, "mean_absolute_difference_as_percent_of_the_mean_size": 59.3, "mean_absolute_difference_in_changes_between_members_as_percent_of_their_mean_size": 76.8}}}, {"quantity": "the energy for the atom to leave with its ligands, in eV", "methods_and_checks": ["A model of a step in thermal atomic layer etching. Materials and reagents are varied systematically, so this pair needn't be a known or workable etch. Each value is the energy of its equation's right side less the left, so a large positive one is a very unfavourable step. What isn't in square brackets is a gas. Each gas is the one written molecule, though some would condense or form dimers, as those of Al and Ga do strongly. Plane-wave PAW DFT, with no zero-point terms. Learned potentials proposed the structures, r²SCAN+rVV10 converged them, and any other method is a single point on those. RPBE has no dispersion term, so can put a state that dispersion binds, as it does a large adsorbed molecule, far too high. This sort of step hasn't been checked against measurements on surfaces. With two or more ligands on the atom, one search alone can miss a far lower form. "], "members": [{"member": "1", "note": "[Al with 1 NH₃] → [vacancy] + AlF₃(NH₃). It starts from a rebuilt surface, 0.21 eV below the prepared one in r²SCAN+rVV10, in which the Al atom has 4 F and 2 O as neighbours. An O and an F have also traded sites about 5 Å from that atom, which gives 0.05 eV of that gain. With 1 NH₃, 1 of the surface's own O has changed site. That state's energy includes this, on which the methods can differ much. Around the vacancy, 1 of the surface's own O has changed site. That state's energy includes this, on which the methods can differ much. By a learned potential, the surface with 1 NH₃ on its Al atom is metastable by about 0.4 eV. In r²SCAN+rVV10 the vacancy can heal by 0.8 eV. Its own record lists a doubt.", "r²SCAN+rVV10": 5.05, "HSE06-D3(BJ)": 4.73, "rev-vdW-DF2": 4.16, "RPBE": 2.23, "ωB97M-V": 4.88}, {"member": "2", "note": "[Al with 2 NH₃] → [vacancy] + AlF₃(NH₃)₂. It starts from a rebuilt surface, 0.21 eV below the prepared one in r²SCAN+rVV10, in which the Al atom has 4 F and 2 O as neighbours. An O and an F have also traded sites about 5 Å from that atom, which gives 0.05 eV of that gain. With 2 NH₃, 1 of the surface's own O has changed site. That state's energy includes this, on which the methods can differ much. Around the vacancy, 1 of the surface's own O has changed site. That state's energy includes this, on which the methods can differ much. By a learned potential, the surface with 2 NH₃ on its Al atom is metastable by about 0.3 eV. In r²SCAN+rVV10 the vacancy can heal by 0.8 eV. Its own record lists a doubt.", "r²SCAN+rVV10": 4.87, "HSE06-D3(BJ)": 4.6, "rev-vdW-DF2": 3.94, "RPBE": 1.56, "ωB97M-V": 4.69}], "agreement": {"margin": 0.03, "all methods but RPBE": {"on_each_member's_sign": {"agree": 2, "disagree": 0}, "on_each_pair's_order": {"agree": 1, "disagree": 0}}, "all methods": {"on_each_member's_sign": {"agree": 2, "disagree": 0}, "on_each_pair's_order": {"agree": 1, "disagree": 0}}, "HSE06-D3(BJ) against r²SCAN+rVV10": {"on_each_member's_sign": {"agree": 2, "disagree": 0}, "on_each_pair's_order": {"agree": 1, "disagree": 0}, "mean_difference": -0.295, "mean_absolute_difference_as_percent_of_the_mean_size": 5.9, "mean_absolute_difference_in_changes_between_members_as_percent_of_their_mean_size": 27.8}, "rev-vdW-DF2 against r²SCAN+rVV10": {"on_each_member's_sign": {"agree": 2, "disagree": 0}, "on_each_pair's_order": {"agree": 1, "disagree": 0}, "mean_difference": -0.91, "mean_absolute_difference_as_percent_of_the_mean_size": 18.3, "mean_absolute_difference_in_changes_between_members_as_percent_of_their_mean_size": 22.2}, "ωB97M-V against r²SCAN+rVV10": {"on_each_member's_sign": {"agree": 2, "disagree": 0}, "on_each_pair's_order": {"agree": 1, "disagree": 0}, "mean_difference": -0.175, "mean_absolute_difference_as_percent_of_the_mean_size": 3.5, "mean_absolute_difference_in_changes_between_members_as_percent_of_their_mean_size": 5.6}, "RPBE against r²SCAN+rVV10": {"on_each_member's_sign": {"agree": 2, "disagree": 0}, "on_each_pair's_order": {"agree": 1, "disagree": 0}, "mean_difference": -3.06, "mean_absolute_difference_as_percent_of_the_mean_size": 61.8, "mean_absolute_difference_in_changes_between_members_as_percent_of_their_mean_size": 272.2}}}, {"quantity": "the energy of the whole removal from this site, in eV", "methods_and_checks": ["A model of a step in thermal atomic layer etching. Materials and reagents are varied systematically, so this pair needn't be a known or workable etch. Each value is the energy of its equation's right side less the left, so a large positive one is a very unfavourable step. What isn't in square brackets is a gas. Each gas is the one written molecule, though some would condense or form dimers, as those of Al and Ga do strongly. Plane-wave PAW DFT, with no zero-point terms. Learned potentials proposed the structures, r²SCAN+rVV10 converged them, and any other method is a single point on those. RPBE has no dispersion term, so can put a state that dispersion binds, as it does a large adsorbed molecule, far too high. This sort of step hasn't been checked against measurements on surfaces. With two or more ligands on the atom, one search alone can miss a far lower form. "], "members": [{"member": "1", "note": "[surface] + NH₃ → [vacancy] + AlF₃(NH₃). It starts from a rebuilt surface, 0.21 eV below the prepared one in r²SCAN+rVV10, in which the Al atom has 4 F and 2 O as neighbours. An O and an F have also traded sites about 5 Å from that atom, which gives 0.05 eV of that gain. Around the vacancy, 1 of the surface's own O has changed site. That state's energy includes this, on which the methods can differ much. In r²SCAN+rVV10 the vacancy can heal by 0.8 eV. Its own record lists a doubt.", "r²SCAN+rVV10": 3.69, "HSE06-D3(BJ)": 3.42, "rev-vdW-DF2": 2.89, "RPBE": 1.3, "ωB97M-V": 3.61}, {"member": "2", "note": "[surface] + 2 NH₃ → [vacancy] + AlF₃(NH₃)₂. It starts from a rebuilt surface, 0.21 eV below the prepared one in r²SCAN+rVV10, in which the Al atom has 4 F and 2 O as neighbours. An O and an F have also traded sites about 5 Å from that atom, which gives 0.05 eV of that gain. Around the vacancy, 1 of the surface's own O has changed site. That state's energy includes this, on which the methods can differ much. In r²SCAN+rVV10 the vacancy can heal by 0.8 eV. Its own record lists a doubt.", "r²SCAN+rVV10": 2.72, "HSE06-D3(BJ)": 2.52, "rev-vdW-DF2": 2.04, "RPBE": 0.68, "ωB97M-V": 2.7}], "agreement": {"margin": 0.03, "all methods but RPBE": {"on_each_member's_sign": {"agree": 2, "disagree": 0}, "on_each_pair's_order": {"agree": 1, "disagree": 0}}, "all methods": {"on_each_member's_sign": {"agree": 2, "disagree": 0}, "on_each_pair's_order": {"agree": 1, "disagree": 0}}, "HSE06-D3(BJ) against r²SCAN+rVV10": {"on_each_member's_sign": {"agree": 2, "disagree": 0}, "on_each_pair's_order": {"agree": 1, "disagree": 0}, "mean_difference": -0.235, "mean_absolute_difference_as_percent_of_the_mean_size": 7.3, "mean_absolute_difference_in_changes_between_members_as_percent_of_their_mean_size": 7.2}, "rev-vdW-DF2 against r²SCAN+rVV10": {"on_each_member's_sign": {"agree": 2, "disagree": 0}, "on_each_pair's_order": {"agree": 1, "disagree": 0}, "mean_difference": -0.74, "mean_absolute_difference_as_percent_of_the_mean_size": 23.1, "mean_absolute_difference_in_changes_between_members_as_percent_of_their_mean_size": 12.4}, "ωB97M-V against r²SCAN+rVV10": {"on_each_member's_sign": {"agree": 2, "disagree": 0}, "on_each_pair's_order": {"agree": 1, "disagree": 0}, "mean_difference": -0.05, "mean_absolute_difference_as_percent_of_the_mean_size": 1.6, "mean_absolute_difference_in_changes_between_members_as_percent_of_their_mean_size": 6.2}, "RPBE against r²SCAN+rVV10": {"on_each_member's_sign": {"agree": 2, "disagree": 0}, "on_each_pair's_order": {"agree": 1, "disagree": 0}, "mean_difference": -2.21, "mean_absolute_difference_as_percent_of_the_mean_size": 69.1, "mean_absolute_difference_in_changes_between_members_as_percent_of_their_mean_size": 36.1}}}]}